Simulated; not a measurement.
{"property": "local vibrational modes of a defect", "host": "wurtzite AlN", "formula": "AlN", "defect": "C on a site of Al", "symbol": "C_Al", "charge": "+2", "space_group_of_the_host": "P6_3mc", "series": ["Local modes of an atom on a site of Al in wurtzite AlN", "Local modes of C_Al in wurtzite AlN, by charge", "Local modes of C_Al(+2) across hosts"], "method": "Every value is calculated by DFT, and not measured, in the plane-wave PAW program VASP 6.6.1, and is in the meta-GGA r²SCAN unless it's under another method's name. The cell has 72 sites, on the lattice of r²SCAN in our DFT code, with one mean-value k-point, a cutoff of 500 eV and the PAW files Al, C_GW_new and N_GW_new. Its charge has a uniform background, and its forces no correction for that. Each run began with a rough one in PBEsol, from neutral atoms, whose mismatch in charge can set off a BRMIX warning there. The form and spin that it starts from were the lowest at this charge in HSE06, in a search of many sites, shapes and spins in our DFT code, in which this charge is stable for some Fermi levels. That leaves out states whose carrier spreads into the host's bands. Such a search misses a lower form in about 4% of cases. r²SCAN relaxed that start, and moved the light atom (C#1) by ±0.02 Å along three axes. The other force constants began as the perfect supercell's in r²SCAN, with guessed springs for new bonds. Those that a local mode needs were then calculated, by further moves along it, until at least 95% of it lay along calculated moves. That analysis is by our own code. To compare methods, the screened hybrid HSE06 and the GGAs PBEsol and RPBE were each set to relax the defect in that cell, and to move it there along the highest of those modes, up to three (only the highest of a degenerate set), allowing for a small change in their shape. All keep that one lattice. Each method's own would change its values. There is no dispersion term, spin–orbit coupling, temperature or zero-point expansion of the lattice.", "lab_check": "For modes of heavier atoms, r²SCAN passed a check against 45 measured lines in semiconductors, with none in an oxide. It found no mode for one. Its harmonic values of the rest were 2.0% off on average and 9% at worst, and its changes between defects in one host were 8% off, with the right sign in 269 of the 270 that were over 3%. HSE06 was about 2% off, and PBEsol and RPBE 3 to 4% too low. Over both H and heavier atoms, 45 isotope shifts were 4.6% off. Most of the measured lines were read in abstracts, reviews and tables, and no mode in a gap of the host's bands was among them.", "known_error": "In 95 defects in oxides, nitrides and other crystals with wide gaps, a cell of about twice this size changed local modes by 0.5% on average and 2.6% at most, but for one that relaxed otherwise. A 2×2×2 k-mesh changed those of about 120 defects by 0.2% on average and 3% at most. Harder PAW files at 950 eV changed 115 defects' modes by 0.5% on average and 7% at most. Moving every atom changed three defects' by at most 0.2%. A mode near a band's edge can count as local in one cell and not in another, and one can be missed if it's weakly localised, above all in a gap, or if it lies mostly on a displaced neighbour. Under 1,000 cm⁻¹ HSE06's values, which come from its forces, are now and then rough. ", "definitions": "A local mode here lies outside the perfect crystal's phonon bands (over 1% above their top, or in a gap and 2.5% clear of them), and has at least 30% of its kinetic energy on the light atoms and their neighbours. The defect's other atoms may have modes of their own, which are given apart, and only where they were calculated and lie over 2% above the bands. The point group is that of the atoms within about 3 Å of the defect, to 0.05 Å. Modes that it makes degenerate are given as one, at their mean, since the cell's shape and its k-points can split them, and can lower the point group too. Wavenumbers are harmonic unless they're called anharmonic, and are for each element's commonest isotope. Whether a mode shows in infrared absorption or Raman scattering isn't calculated. A light atom's force constants and own wavenumbers are with every other atom held, along its three principal axes, and aren't lines of a spectrum. Its quartiles are those of the wavenumbers among which its kinetic energy along that axis is shared once all atoms move. Inside the host's bands these are rough, since they rest mostly on the perfect crystal's force constants, and are no sharp lines. A small v is a vacancy.", "notes": ["In the search this charge was not stable in r²SCAN, so it may not occur in equilibrium."], "structure_in_r²SCAN": {"shape": "One C lies 0.56 Å from a 4-fold site of Al, with 3 N at 1.41 to 1.42 Å.", "point_group": "Cs", "atoms_Å": {"C#1": "0.000 0.000 0.000", "N#2": "-0.001 0.373 1.365", "N#3": "-1.229 -0.301 -0.639", "N#4": "1.231 -0.295 -0.639", "N#5": "0.004 2.598 -0.875"}, "largest_force_left_eV/Å": 0.009}, "electrons_in_r²SCAN": {"net_spin_μB": 1, "moments_in_the_atoms'_spheres_μB": {"N#5": 0.58}, "least_gap_within_one_spin_at_the_k_point_eV": 1.7, "energies_of_other_net_spins_above_it_unrelaxed_eV": {"3 μB": 3.7}}, "top_of_the_host's_phonon_bands_in_r²SCAN": "898 cm⁻¹, from the force constants of a perfect cell of 160 sites. Those lack the long-range field of the longest longitudinal optical waves, which may lie higher, or in a gap. Without that field a gap among the optical bands can also close, and a mode in it then isn't listed.", "local_modes": [{"r²SCAN_wavenumber_cm⁻¹": 1093, "degeneracy": 1, "lies": "22% above the host's phonon bands", "shares_of_its_kinetic_energy": {"C#1": 0.7, "N#2": 0.12, "N#3": 0.07, "N#4": 0.04}, "moves_for_a_longest_of_1": {"C#1": "-0.22 -0.29 -0.93", "N#2": "0.04 0.09 0.36", "N#3": "0.16 0.06 0.25", "N#4": "-0.01 0.06 0.21"}, "changes_of_bonds_with_those_moves": {"C#1–N#2": 1.35, "C#1–N#3": -0.94, "C#1–N#4": -0.4}, "direction_of_C#1's_move": "21° from the c axis", "isotopes_in_r²SCAN": [{"change": "¹³C in place of ¹²C at C#1", "wavenumber_cm⁻¹": 1063, "shift_cm⁻¹": -29.7}], "by_method_cm⁻¹": {"r²SCAN": 1093, "HSE06": 1134, "PBEsol": 1105, "RPBE": 1088}, "methods'_range_as_%_of_their_mean": 4.1}, {"r²SCAN_wavenumber_cm⁻¹": 1089, "degeneracy": 1, "lies": "21% above the host's phonon bands", "shares_of_its_kinetic_energy": {"C#1": 0.7, "N#4": 0.12, "N#3": 0.08, "N#2": 0.04}, "moves_for_a_longest_of_1": {"C#1": "-0.97 0.06 0.21", "N#2": "0.19 -0.02 -0.09", "N#3": "0.31 0.00 0.04", "N#4": "0.35 -0.03 -0.14"}, "changes_of_bonds_with_those_moves": {"C#1–N#2": -0.31, "C#1–N#3": -1.03, "C#1–N#4": 1.33}, "direction_of_C#1's_move": "78° from the c axis", "isotopes_in_r²SCAN": [{"change": "¹³C in place of ¹²C at C#1", "wavenumber_cm⁻¹": 1060, "shift_cm⁻¹": -29.4}], "by_method_cm⁻¹": {"r²SCAN": 1089, "HSE06": 1133, "PBEsol": 1102, "RPBE": 1090}, "methods'_range_as_%_of_their_mean": 3.9}, {"r²SCAN_wavenumber_cm⁻¹": 929, "degeneracy": 1, "lies": "3% above the host's phonon bands, but so near them that the longest longitudinal optical waves, which the cell lacks, may reach it", "motion": "It's mostly a motion of other atoms, with under a tenth of its kinetic energy on C#1.", "shares_of_its_kinetic_energy": {"N#2": 0.32, "N#3": 0.31, "N#4": 0.31}, "moves_for_a_longest_of_1": {"C#1": "-0.01 -0.07 0.01", "N#2": "0.00 0.28 0.96", "N#3": "-0.83 -0.16 -0.49", "N#4": "0.83 -0.15 -0.49"}, "changes_of_bonds_with_those_moves": {"C#1–N#2": 1.0, "C#1–N#3": 0.96, "C#1–N#4": 0.97}, "by_method_cm⁻¹": {"r²SCAN": 929, "HSE06": 958, "PBEsol": 929, "RPBE": 922}, "methods'_range_as_%_of_their_mean": 3.9}], "light_atoms_in_r²SCAN": [{"atom": "C#1", "neighbours_Å": {"N#2": 1.415, "N#3": 1.417, "N#4": 1.418}, "principal_axes": [{"axis": "-0.25 -0.29 -0.92", "force_constant_eV/Å²": 40.0, "own_wavenumber_cm⁻¹": 952, "quartiles_cm⁻¹": [730, 1090, 1090]}, {"axis": "-0.97 0.07 0.23", "force_constant_eV/Å²": 39.6, "own_wavenumber_cm⁻¹": 948, "quartiles_cm⁻¹": [730, 1090, 1090]}, {"axis": "0.00 -0.95 0.30", "force_constant_eV/Å²": 24.1, "own_wavenumber_cm⁻¹": 740, "quartiles_cm⁻¹": [480, 830, 850]}]}], "bonds_by_method_Å": {"mean from C#1 to N#2, N#3 and N#4": {"r²SCAN": 1.417, "HSE06": 1.409, "PBEsol": 1.414, "RPBE": 1.42}}, "host_crystal": {"primitive_cell_Å": ["3.1071 0.0000 0.0000", "-1.5536 2.6908 0.0000", "0.0000 0.0000 4.9789"], "supercell_matrices": {"72 sites": [[-3, -1, -1], [3, 1, -1], [0, -3, 1]]}}, "run_times": ["r²SCAN relaxation, force constants and local modes, in VASP, in the small cell (72 atoms): 3,804 s on 16 vCPUs (AMD EPYC).", "HSE06 relaxation and displacements, in VASP, in the small cell (72 atoms): 1,733 s on 32 vCPUs (AMD EPYC).", "PBEsol relaxation and displacements, in VASP, in the small cell (72 atoms): 419 s on 16 vCPUs (Intel Xeon).", "RPBE relaxation and displacements, in VASP, in the small cell (72 atoms): 646 s on 16 vCPUs (AMD EPYC).", "r²SCAN single point at another spin, in VASP, in the small cell (72 atoms): 99 s on 16 vCPUs (AMD EPYC)."]}